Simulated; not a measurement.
{"series": "Ordered monolayers: R–SH → RS* + H*; bare tetragonal SrTiO₃(001), SrO-ended; 3.30 molecules per nm²", "what_changes": "the tail", "about": "These values are gathered from the members' own records, and the series may have further members that aren't given here. A pair of members is compared in the methods that have both. The methods disagree on it if two put it in opposite orders, each by more than any stated margin, and it's otherwise too close to tell if one is within that margin. Signs are counted likewise. A percentage is null where the mean size is within the margin. Agreement between methods doesn't show that they're right.", "quantities": [{"quantity": "the energy of the equation, per molecule, in eV", "methods_and_checks": ["Plane-wave PAW DFT in VASP 6.6.1, at 0 K with no vibrations. rev-vdW-DF2 relaxed the structures, and r²SCAN+rVV10, optB88-vdW and BEEF-vdW are single points on those. This slab is thin: with four more planes, one layer's change of work function grew by 0.29 eV (12%), and the energy moved by at most 0.05 eV (4%). These calculations missed our marks against measured monolayers, as their changes of work function are off by 69 to 87%, mostly too negative, and their energies are unchecked. A second, harder search of 55 random layers found a packing over 0.1 eV lower for 3 of them, by up to 0.3 eV (16%). It moved their changes of work function, which depend strongly on the packing, by about 0.14 eV (12%) on average, and by up to 1.6 eV."], "members": [{"member": "R = butyl", "rev-vdW-DF2": -1.59, "r²SCAN+rVV10": -1.75, "optB88-vdW": -1.78, "BEEF-vdW": -1.37}, {"member": "R = phenyl", "rev-vdW-DF2": -1.7, "r²SCAN+rVV10": -1.9, "optB88-vdW": -1.89, "BEEF-vdW": -1.49}, {"member": "R = octyl", "rev-vdW-DF2": -1.88, "r²SCAN+rVV10": -2.03, "optB88-vdW": -2.19, "BEEF-vdW": -1.66}, {"member": "R = 1H,1H,2H,2H-perfluorodecyl", "rev-vdW-DF2": -1.9, "r²SCAN+rVV10": -2.17, "optB88-vdW": -2.39, "BEEF-vdW": -1.98}, {"member": "R = dodecyl", "rev-vdW-DF2": -2.22, "r²SCAN+rVV10": -2.39, "optB88-vdW": -2.67, "BEEF-vdW": -1.91}, {"member": "R = octadecyl", "rev-vdW-DF2": -2.76, "r²SCAN+rVV10": -2.92, "optB88-vdW": -3.42, "BEEF-vdW": -2.37}], "agreement": {"margin": 0.1, "all methods": {"on_each_member's_sign": {"agree": 6, "disagree": 0}, "on_each_pair's_order": {"agree": 13, "disagree": 0, "too_close_to_tell": 2}}, "r²SCAN+rVV10 against rev-vdW-DF2": {"on_each_member's_sign": {"agree": 6, "disagree": 0}, "on_each_pair's_order": {"agree": 14, "disagree": 0, "too_close_to_tell": 1}, "mean_difference": -0.185, "mean_absolute_difference_as_percent_of_the_mean_size": 9.2, "mean_absolute_difference_in_changes_between_members_as_percent_of_their_mean_size": 9.8}, "optB88-vdW against rev-vdW-DF2": {"on_each_member's_sign": {"agree": 6, "disagree": 0}, "on_each_pair's_order": {"agree": 14, "disagree": 0, "too_close_to_tell": 1}, "mean_difference": -0.382, "mean_absolute_difference_as_percent_of_the_mean_size": 19.0, "mean_absolute_difference_in_changes_between_members_as_percent_of_their_mean_size": 45.6}, "BEEF-vdW against rev-vdW-DF2": {"on_each_member's_sign": {"agree": 6, "disagree": 0}, "on_each_pair's_order": {"agree": 13, "disagree": 0, "too_close_to_tell": 2}, "mean_difference": 0.212, "mean_absolute_difference_as_percent_of_the_mean_size": 11.9, "mean_absolute_difference_in_changes_between_members_as_percent_of_their_mean_size": 35.7}}}, {"quantity": "the change of work function, in eV", "methods_and_checks": ["Plane-wave PAW DFT in VASP 6.6.1, at 0 K with no vibrations. rev-vdW-DF2 relaxed the structures, and r²SCAN+rVV10, optB88-vdW and BEEF-vdW are single points on those. This slab is thin: with four more planes, one layer's change of work function grew by 0.29 eV (12%), and the energy moved by at most 0.05 eV (4%). These calculations missed our marks against measured monolayers, as their changes of work function are off by 69 to 87%, mostly too negative, and their energies are unchecked. A second, harder search of 55 random layers found a packing over 0.1 eV lower for 3 of them, by up to 0.3 eV (16%). It moved their changes of work function, which depend strongly on the packing, by about 0.14 eV (12%) on average, and by up to 1.6 eV."], "members": [{"member": "R = butyl", "rev-vdW-DF2": 2.2, "r²SCAN+rVV10": 2.37, "optB88-vdW": 2.24, "BEEF-vdW": 2.33}, {"member": "R = phenyl", "rev-vdW-DF2": 2.92, "r²SCAN+rVV10": 3.11, "optB88-vdW": 2.95, "BEEF-vdW": 3.05}, {"member": "R = octyl", "rev-vdW-DF2": 2.4, "r²SCAN+rVV10": 2.59, "optB88-vdW": 2.45, "BEEF-vdW": 2.53}, {"member": "R = 1H,1H,2H,2H-perfluorodecyl", "rev-vdW-DF2": 4.19, "r²SCAN+rVV10": 4.4, "optB88-vdW": 4.25, "BEEF-vdW": 4.34}, {"member": "R = dodecyl", "rev-vdW-DF2": 2.4, "r²SCAN+rVV10": 2.58, "optB88-vdW": 2.44, "BEEF-vdW": 2.52}, {"member": "R = octadecyl", "rev-vdW-DF2": 2.4, "r²SCAN+rVV10": 2.59, "optB88-vdW": 2.44, "BEEF-vdW": 2.53}], "agreement": {"margin": 0.3, "all methods": {"on_each_member's_sign": {"agree": 6, "disagree": 0}, "on_each_pair's_order": {"agree": 9, "disagree": 0, "too_close_to_tell": 6}}, "r²SCAN+rVV10 against rev-vdW-DF2": {"on_each_member's_sign": {"agree": 6, "disagree": 0}, "on_each_pair's_order": {"agree": 9, "disagree": 0, "too_close_to_tell": 6}, "mean_difference": 0.188, "mean_absolute_difference_as_percent_of_the_mean_size": 6.8, "mean_absolute_difference_in_changes_between_members_as_percent_of_their_mean_size": 2.0}, "optB88-vdW against rev-vdW-DF2": {"on_each_member's_sign": {"agree": 6, "disagree": 0}, "on_each_pair's_order": {"agree": 9, "disagree": 0, "too_close_to_tell": 6}, "mean_difference": 0.0433, "mean_absolute_difference_as_percent_of_the_mean_size": 1.6, "mean_absolute_difference_in_changes_between_members_as_percent_of_their_mean_size": 1.6}, "BEEF-vdW against rev-vdW-DF2": {"on_each_member's_sign": {"agree": 6, "disagree": 0}, "on_each_pair's_order": {"agree": 9, "disagree": 0, "too_close_to_tell": 6}, "mean_difference": 0.132, "mean_absolute_difference_as_percent_of_the_mean_size": 4.8, "mean_absolute_difference_in_changes_between_members_as_percent_of_their_mean_size": 1.3}}}]}